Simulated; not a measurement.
{"formula": "RaWO4", "space_group": "I4_1/a", "property": "band gap", "method": {"name": "HSE06, without phonons or spin–orbit coupling, but for the values that name the coupling", "program": "dft"}, "notes": ["The change that spin–orbit coupling makes to the gap is from HSE06 made self-consistent with it.", "The remaining notes are on the crystal's structure and ground state.", "Nearly all the compounds of Ra from which the hull is built are copies of like elements' compounds, so a missing competing phase is likelier than usual."], "structure": {"origin_choice": 2, "cell": {"a": 5.739, "c": 13.101}, "sites": [["Ra", "4a", 0, 0.25, 0.125], ["W", "4b", 0, 0.25, 0.625], ["O", "16f", 0.1154, 0.0202, 0.7014]], "relaxed_in": "r²SCAN", "starting_structure": "a guess, made by putting other elements into another crystal's structure, with its cell estimated from like compounds, by learned potentials and a fit to DFT's volumes"}, "values": {"band_gap_eV": 6.43, "gap_type": "direct", "valence_top_at": "Γ", "conduction_bottom_at": "Γ", "least_direct_gap_eV": 6.43, "band_gap_with_spin_orbit_eV": 6.36, "least_direct_gap_with_spin_orbit_eV": 6.36}, "ground_state": {"method": "r²SCAN", "program": "dft", "energy_above_hull_meV_per_atom": 0, "band_gap_eV": 5.35, "band_gap_with_spin_orbit_eV": 5.29, "magnetic_order": "none"}, "notes_on_the_results": {"on_the_method": {"known_error": "In our tests on 35 oxides of early transition metals to which it gave over 4 eV, HSE06's gap was always wider than the measured one, mostly an edge of absorption, by 1.0 eV on average."}}, "run_times": {"this_property": ["HSE06 single point with band energies (12 atoms, 32 k-points, bands at 4 k-points): 19 s on 16 vCPUs (Intel Xeon).", "HSE06 single point (12 atoms, 16 k-points): 6 s on 16 vCPUs (Intel Xeon).", "HSE06+SOC single point (12 atoms, 16 k-points): 43 s on 32 vCPUs (AMD EPYC).", "Together these used 30 vCPU-minutes."]}}